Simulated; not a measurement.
{"material": "P6₃/mmc Ti₂InN(0001) on Pnma Sr₂Sn(001)", "family": "metals on semiconductors and insulators", "design": {"substrate": "Sr2Sn", "film": "Ti2InN", "fit": 1}, "method": "One abrupt interface between two stoichiometric slabs in vacuum, at 0 K, with the film strained to the substrate. Indices are on the axes of each space group's standard setting. Each crystal was relaxed beforehand in r²SCAN+rVV10 in VASP. The learned potential PET-MAD ranked its faces and endings, and with D3 chose the arrangement, and but for magnetic metals and some other magnets set the film's thinning and inner displacements and each slab's far face, which DFT holds as they are. r²SCAN+rVV10 in our DFT code (PAW, 480 eV, dipole correction) relaxed up to 6 Å on each side of the interface, and the same atoms of each slab alone, for up to three pairs of endings. The values are those of the pair with the highest work of separation less the cost of its two cuts, which is the potential's less what the bare slabs gain in DFT. Band edges are those of the unstrained bulk crystals in HSE06, plus any spin–orbit shift from r²SCAN in VASP, lined up by the atoms' potentials in each slab's middle, and followed to the interface along any field there.", "check_against_measurements": {"summary": "The barriers were compared with published measurements on 249 pairs, whatever face was measured and with a pair's two barriers related by its measured gap, and were 0.45 eV off for electrons and 0.53 for holes (root mean square), with the largest misses on wide gaps. Their differences between two substrates under one metal beat predicting none, though for electrons only narrowly without the gaps of over 5 eV, but those between two metals on one substrate didn't: they were 0.44 eV off against 0.38, though 70% of those measured at 0.2 eV or more had the right sign. The works were compared with those of 62 pairs, mostly from liquid drops on ceramics or glass and then raised by 28% (the median by which the solid metals' calculated surface energies exceed their liquids' measured surface tensions), and were 0.76 J/m² too high on average, most of all on nitrides, SiC and diamond, and their differences were worse than predicting none (1.04 against 0.54 J/m²). The dipole is unchecked. Where two metals' barriers were calculated to differ by 0.65 eV or more, the measured difference was typically a third of that, so a ranking of metals is the calculation's, and may not hold in real contacts. The 25 electron barriers that were calculated at 0.6 eV or less, with 1.5 eV or more for holes, were 0.5 eV too low on average. About a fifth of the library was added after this comparison: most of its magnets, ordered alloys and semimetals, every crystal of over 24 atoms, and those with Pr, Nd or a noble gas. Eleven electron barriers with those metals, seven of them Cr's, were then 0.77 eV off, or 0.43 without Cr on BN, which was 2.2 eV too low. Three more were stopped unfinished.", "properties": {"electron barrier": {"bar": "missed, with an error in a change of substrate of 0.63 eV, against a bar of 0.40 and 1.31 for predicting no change", "least_change_taken_as_resolved": "0.65 eV"}, "hole barrier": {"bar": "missed, with an error in a change of substrate of 0.80 eV, against a bar of 0.40 and 1.71 for predicting no change", "least_change_taken_as_resolved": "0.8 eV"}}, "failed": {"a barrier's change between two metals on one substrate": "an error of 0.44 eV, against a bar of 0.40 and 0.38 for predicting no change", "work of separation": "an error in a change of 1.04 J/m², against a bar of 0.45 and 0.54 for predicting no change"}}, "known_limit": "Against measurements of liquid metals on crystals with a gap, this method's works of separation did worse than predicting no change. They are those of ideal, clean faces, and can be many times the measured ones, above all on diamond, SiC and nitrides.", "warnings": ["Nothing tests how far the two crystals would react in time, or whether this interface could be grown. Other faces, endings or oxygen contents can give very different values."], "caution": "Some of these results are doubtful; see the notes after them.", "substrate": {"formula": "Sr2Sn", "space_group": "Pnma", "lattice_lengths_A": [8.388, 5.35, 10.078], "face": "(001)", "cells_in_the_ending": 1, "outer_planes_before_relaxing": "Sr, Sn at 0.7 Å, Sr at 1.1 Å, Sr at 2.6 Å", "on_the_relaxed_bare_face": "each element's outermost atom lies at a depth of 0.0 Å for Sr and 0.7 Å for Sn", "hse06_gap_eV": 0.53, "r2scan_rvv10_gap_without_spin_orbit_coupling_eV": 0.47, "spin_orbit_coupling_included": true, "bare_ionisation_energy_eV": 2.69, "bare_electron_affinity_eV": 2.16}, "film": {"formula": "Ti2InN", "space_group": "P6_3/mmc", "lattice_lengths_A": [3.065, 3.065, 13.999], "face": "(0001)", "cells_in_the_ending": 1, "outer_planes_before_relaxing": "Ti, N at 1.1 Å, Ti at 2.2 Å", "on_the_relaxed_bare_face": "each element's outermost atom lies at a depth of 0.0 Å for Ti, 1.1 Å for N and 4.6 Å for In", "note": "The lattice lengths are the unstrained crystal's, and the bare levels the strained film's.", "bare_work_function_eV": 4.87}, "fit": "11 cells of Ti₂InN(0001) on 2 of Sr₂Sn(001), with [5-4-10] along [100], in 89.8 Å² and 148 atoms; the film is strained by +4.5% and −4.0% in the plane and +0.0% along its normal", "values": {"electron_barrier_eV": 0.54, "hole_barrier_eV": -0.02, "work_of_separation_J_per_m2": 1.88, "shortest_distance_across_A": 2.84, "interface_dipole_eV": 2.17}, "standard_errors": {"electron_barrier_eV": 0.2, "hole_barrier_eV": 0.2, "interface_dipole_eV": 0.2}, "definitions": {"electron_barrier_eV": "The substrate's conduction edge less the Fermi level.", "hole_barrier_eV": "The Fermi level less the substrate's valence edge.", "work_of_separation_J_per_m2": "The energy to part the interface into two relaxed slabs, with the film still strained.", "shortest_distance_across_A": "The shortest distance between an atom of the substrate and one of the film.", "interface_dipole_eV": "How far joining raises the film's levels against the substrate's, from where a common vacuum level puts them.", "standard_errors": "Rough allowances for tied endings, a field in a slab, charge in r²SCAN's bands or a semimetal's gap on the k-mesh. They aren't statistical, and leave out the method's own error."}, "search": ["the learned potential PET-MAD, with D3's dispersion, relaxed 32 placings of 2 pairs of endings, and has a work of separation of 2.03 J/m² for this one", "Sr₂Sn ends, before relaxing and in one cell of its face, in Sr, Sn at 0.7 Å, Sr at 1.1 Å, Sr at 2.6 Å", "Ti₂InN ends, before relaxing and in one cell of its face, in Ti, N at 1.1 Å, Ti at 2.2 Å"], "other_endings": ["in the same DFT with Ti₂InN ending in In, Ti at 2.4 Å, which ranks 0.76 J/m² behind: electron barrier 0.25 eV, hole barrier 0.27 eV, dipole +1.68 eV and work of separation 1.12 J/m², with a bare work function of 4.09 eV for Ti₂InN and In–Sn nearest across (its joined cell's furthest atom, of Sr, moved 0.52 Å)"], "bonding": "shortest distance across 2.84 Å (Ti–Sn, the film's atom first); contacts within 1.17 times their covalent radii and 0.7 Å of both atoms' shortest: Ti–Sn 6.7 per nm² at 2.84–3.11 Å, Ti–Sr 13.4 per nm² at 2.88–4.15 Å", "structure": {"cell_A": [[0.0, 8.388, 0.0], [-10.701, 0.0, 0.0], [0.0, 0.0, 50.4]], "symbols": "Sr Sn Sr Sr Sn Sr Sr Sn Sr Sr Sn Sr Sr Sn Sr Sr Sn Sr Sr Sn Sr Sr Sn Sr Sr Sn Sr Sr Sn Sr Sr Sn Sr Sr Sn Sr Sr Sn Sr Sr Sn Sr Sr Sn Sr Sr Sn Sr Sr Sn Sr Sr Sn Sr Sr Sn Sr Sr Sn Sr In Ti N Ti In Ti N Ti In Ti N Ti In Ti N Ti In Ti N Ti In Ti N Ti In Ti N Ti In Ti N Ti In Ti N Ti In Ti N Ti In Ti N Ti In Ti N Ti In Ti N Ti In Ti N Ti In Ti N Ti In Ti N Ti In Ti N Ti In Ti N Ti In Ti N Ti In Ti N Ti In Ti N Ti In Ti N Ti", "substrate_atoms": 60, "positions_from_the_learned_potential_A": [[-1.34, 3.94, 6.59], [-4.01, 2.15, 7.33], [-4.02, 7.22, 7.3], [-1.34, 1.19, 9.0], [-1.34, 6.26, 9.22], [-4.01, 4.05, 10.07], [-4.01, 8.21, 11.44], [-1.34, 2.11, 12.19], [-1.34, 5.5, 12.52], [-4.01, 2.88, 14.01], [-4.01, 6.28, 14.34], [-1.34, 0.18, 15.09], [-1.34, 4.37, 16.48], [-4.01, 2.09, 17.22], [-4.01, 7.08, 17.56], [-1.34, 1.31, 19.05], [-1.34, 6.3, 19.38], [-4.01, 4.02, 20.13], [-4.01, 8.21, 21.52], [-1.34, 2.11, 22.26], [-1.34, 5.5, 22.6], [-4.01, 2.88, 24.08], [-4.01, 6.28, 24.42], [-1.34, 0.18, 25.17], [-1.38, 4.46, 26.39], [-4.02, 1.85, 27.1], [-3.68, 7.36, 28.75], [-1.28, 1.79, 29.14], [-1.26, 5.21, 29.88], [-4.35, 3.88, 29.56], [-6.69, 3.94, 6.59], [-9.36, 2.15, 7.33], [-9.37, 7.22, 7.3], [-6.69, 1.19, 9.0], [-6.69, 6.26, 9.22], [-9.36, 4.05, 10.07], [-9.36, 8.21, 11.44], [-6.69, 2.11, 12.19], [-6.69, 5.5, 12.52], [-9.36, 2.88, 14.01], [-9.36, 6.28, 14.34], [-6.69, 0.18, 15.09], [-6.69, 4.37, 16.48], [-9.36, 2.09, 17.22], [-9.36, 7.08, 17.56], [-6.69, 1.31, 19.05], [-6.69, 6.3, 19.38], [-9.36, 4.02, 20.13], [-9.36, 8.21, 21.52], [-6.69, 2.11, 22.26], [-6.69, 5.5, 22.6], [-9.36, 2.88, 24.08], [-9.36, 6.28, 24.42], [-6.69, 0.18, 25.17], [-6.61, 4.57, 26.38], [-9.34, 1.79, 27.05], [-9.67, 7.27, 28.49], [-6.72, 1.12, 29.12], [-6.74, 6.27, 29.8], [-8.99, 3.89, 29.41], [-5.0, 0.43, 43.81], [-6.3, 1.69, 41.35], [-4.67, 2.2, 40.25], [-4.98, 0.42, 39.15], [-6.26, 1.69, 36.79], [-4.98, 0.4, 34.44], [-4.65, 2.16, 33.42], [-6.28, 1.72, 32.29], [-6.94, 6.53, 43.81], [-8.24, 7.79, 41.35], [-6.61, 8.3, 40.25], [-6.92, 6.52, 39.15], [-8.2, 7.79, 36.79], [-6.93, 6.53, 34.42], [-6.6, 8.28, 33.31], [-8.21, 7.76, 32.15], [-5.97, 3.48, 43.81], [-7.27, 4.74, 41.35], [-5.64, 5.25, 40.25], [-5.95, 3.47, 39.15], [-7.23, 4.74, 36.79], [-5.97, 3.47, 34.48], [-5.66, 5.28, 33.37], [-7.23, 4.7, 32.23], [-9.86, 7.3, 43.81], [-0.46, 0.16, 41.35], [-9.53, 0.67, 40.25], [-9.84, 7.28, 39.15], [-0.42, 0.17, 36.79], [-9.84, 7.28, 34.4], [-9.53, 0.64, 33.31], [-0.44, 0.15, 32.19], [-8.89, 4.24, 43.81], [-10.19, 5.5, 41.35], [-8.56, 6.01, 40.25], [-8.87, 4.23, 39.15], [-10.15, 5.5, 36.79], [-8.87, 4.23, 34.43], [-8.54, 6.0, 33.3], [-10.2, 5.49, 32.24], [-7.92, 1.19, 43.81], [-9.22, 2.45, 41.35], [-7.59, 2.96, 40.25], [-7.9, 1.18, 39.15], [-9.18, 2.45, 36.79], [-7.9, 1.14, 34.43], [-7.59, 2.95, 33.39], [-9.19, 2.41, 32.26], [-2.08, 8.06, 43.81], [-3.38, 0.93, 41.35], [-1.75, 1.44, 40.25], [-2.06, 8.05, 39.15], [-3.34, 0.93, 36.79], [-2.05, 8.04, 34.42], [-1.74, 1.41, 33.33], [-3.37, 0.95, 32.19], [-1.11, 5.01, 43.81], [-2.41, 6.26, 41.35], [-0.78, 6.77, 40.25], [-1.09, 5.0, 39.15], [-2.37, 6.27, 36.79], [-1.08, 5.0, 34.45], [-0.78, 6.78, 33.31], [-2.43, 6.25, 32.24], [-0.13, 1.96, 43.81], [-1.43, 3.21, 41.35], [-10.5, 3.72, 40.25], [-0.12, 1.95, 39.15], [-1.39, 3.22, 36.79], [-0.11, 1.93, 34.43], [-10.5, 3.72, 33.34], [-1.43, 3.23, 32.24], [-4.02, 5.77, 43.81], [-5.33, 7.03, 41.35], [-3.69, 7.54, 40.25], [-4.01, 5.76, 39.15], [-5.29, 7.03, 36.79], [-4.01, 5.78, 34.46], [-3.69, 7.56, 33.35], [-5.29, 7.02, 32.2], [-3.05, 2.72, 43.81], [-4.35, 3.98, 41.35], [-2.72, 4.49, 40.25], [-3.03, 2.71, 39.15], [-4.31, 3.98, 36.79], [-3.0, 2.68, 34.46], [-2.7, 4.49, 33.4], [-4.35, 3.95, 32.43]], "relaxed_positions_A": [[-1.34, 3.94, 6.59], [-4.01, 2.15, 7.33], [-4.02, 7.22, 7.3], [-1.34, 1.19, 9.0], [-1.34, 6.26, 9.22], [-4.01, 4.05, 10.07], [-4.01, 8.21, 11.44], [-1.34, 2.11, 12.19], [-1.34, 5.5, 12.52], [-4.01, 2.88, 14.01], [-4.01, 6.28, 14.34], [-1.34, 0.18, 15.09], [-1.34, 4.37, 16.48], [-4.01, 2.09, 17.22], [-4.01, 7.08, 17.56], [-1.34, 1.31, 19.05], [-1.34, 6.3, 19.38], [-4.01, 4.02, 20.13], [-4.01, 8.21, 21.52], [-1.34, 2.11, 22.26], [-1.34, 5.5, 22.6], [-4.01, 2.88, 24.08], [-4.01, 6.28, 24.42], [-1.34, 0.18, 25.17], [-1.38, 4.43, 26.41], [-4.04, 1.79, 27.11], [-3.71, 7.39, 28.98], [-1.34, 1.78, 29.21], [-1.28, 5.14, 29.91], [-4.37, 3.89, 29.5], [-6.69, 3.94, 6.59], [-9.36, 2.15, 7.33], [-9.37, 7.22, 7.3], [-6.69, 1.19, 9.0], [-6.69, 6.26, 9.22], [-9.36, 4.05, 10.07], [-9.36, 8.21, 11.44], [-6.69, 2.11, 12.19], [-6.69, 5.5, 12.52], [-9.36, 2.88, 14.01], [-9.36, 6.28, 14.34], [-6.69, 0.18, 15.09], [-6.69, 4.37, 16.48], [-9.36, 2.09, 17.22], [-9.36, 7.08, 17.56], [-6.69, 1.31, 19.05], [-6.69, 6.3, 19.38], [-9.36, 4.02, 20.13], [-9.36, 8.21, 21.52], [-6.69, 2.11, 22.26], [-6.69, 5.5, 22.6], [-9.36, 2.88, 24.08], [-9.36, 6.28, 24.42], [-6.69, 0.18, 25.17], [-6.66, 4.6, 26.34], [-9.39, 1.75, 27.03], [-9.7, 7.28, 28.57], [-6.72, 1.1, 29.15], [-6.81, 6.27, 29.88], [-9.01, 3.79, 29.44], [-4.94, 0.46, 43.85], [-6.24, 1.72, 41.39], [-4.61, 2.23, 40.29], [-4.92, 0.45, 39.18], [-6.2, 1.72, 36.83], [-4.96, 0.43, 34.45], [-4.63, 2.2, 33.41], [-6.26, 1.74, 32.33], [-6.88, 6.56, 43.85], [-8.18, 7.82, 41.39], [-6.55, 8.33, 40.29], [-6.86, 6.55, 39.18], [-8.14, 7.82, 36.83], [-6.9, 6.54, 34.41], [-6.58, 8.29, 33.31], [-8.21, 7.82, 32.19], [-5.91, 3.51, 43.85], [-7.21, 4.77, 41.39], [-5.58, 5.28, 40.29], [-5.89, 3.5, 39.18], [-7.17, 4.77, 36.83], [-5.93, 3.51, 34.48], [-5.62, 5.29, 33.34], [-7.23, 4.69, 32.24], [-9.8, 7.33, 43.85], [-0.4, 0.19, 41.39], [-9.47, 0.7, 40.29], [-9.78, 7.32, 39.18], [-0.36, 0.2, 36.83], [-9.81, 7.3, 34.41], [-9.5, 0.67, 33.34], [-0.43, 0.2, 32.24], [-8.83, 4.28, 43.85], [-10.13, 5.53, 41.39], [-8.5, 6.04, 40.29], [-8.81, 4.27, 39.18], [-10.09, 5.53, 36.83], [-8.85, 4.27, 34.45], [-8.51, 6.02, 33.29], [-10.14, 5.51, 32.21], [-7.86, 1.23, 43.85], [-9.16, 2.48, 41.39], [-7.52, 2.99, 40.29], [-7.84, 1.22, 39.18], [-9.12, 2.48, 36.83], [-7.87, 1.17, 34.45], [-7.57, 2.97, 33.41], [-9.17, 2.44, 32.32], [-2.02, 8.09, 43.85], [-3.32, 0.96, 41.39], [-1.69, 1.47, 40.29], [-2.0, 8.08, 39.18], [-3.28, 0.96, 36.83], [-2.02, 8.06, 34.43], [-1.72, 1.45, 33.35], [-3.35, 0.98, 32.25], [-1.05, 5.04, 43.85], [-2.35, 6.29, 41.39], [-0.72, 6.8, 40.29], [-1.03, 5.03, 39.18], [-2.31, 6.3, 36.83], [-1.05, 5.04, 34.43], [-0.74, 6.79, 33.29], [-2.4, 6.32, 32.22], [-0.07, 1.99, 43.85], [-1.37, 3.24, 41.39], [-10.44, 3.75, 40.29], [-0.05, 1.98, 39.18], [-1.33, 3.25, 36.83], [-0.09, 1.97, 34.45], [-10.47, 3.76, 33.34], [-1.39, 3.23, 32.24], [-3.96, 5.8, 43.85], [-5.26, 7.06, 41.39], [-3.63, 7.57, 40.29], [-3.95, 5.79, 39.18], [-5.22, 7.06, 36.83], [-3.98, 5.8, 34.45], [-3.67, 7.58, 33.35], [-5.26, 7.05, 32.21], [-2.99, 2.75, 43.85], [-4.29, 4.01, 41.39], [-2.66, 4.52, 40.29], [-2.97, 2.74, 39.18], [-4.25, 4.01, 36.83], [-2.98, 2.73, 34.46], [-2.67, 4.53, 33.35], [-4.32, 3.98, 32.38]], "largest_force_eV_per_A": 0.026}, "notes_on_the_results": {"warnings": ["The Fermi level has reached r²SCAN's own valence band, whose carriers hold it back, so the barriers are less sure. The edges are read just behind the relaxed atoms.", "A negative barrier's size isn't reliable, since the edges were corrected after the charge had settled, and the k-mesh misses the band's extremum. It means that there is little or no barrier, and that the other is about the gap.", "The joined cell has rearranged, moving an atom of Sr in Sr₂Sn by 1.4 Å, and another search could end elsewhere."]}, "run_times": ["structure search with the learned potential PET-MAD and D3 (148 atoms): 133 s on 16 vCPUs (AMD EPYC).", "r²SCAN+rVV10 potentials and edges of a bulk crystal in our DFT code (12 atoms): 5 s on 16 vCPUs (AMD EPYC).", "HSE06 band edges of a bulk crystal in our DFT code (12 atoms): 15 s on 16 vCPUs (Intel Xeon).", "r²SCAN+rVV10 relaxation of a slab in our DFT code, 5 runs (60 to 148 atoms): 89 to 1,105 s each on 16 vCPUs (Intel Xeon).", "r²SCAN+rVV10 single point of a slab in our DFT code, 2 runs (148 atoms): 310 to 440 s each on 60 vCPUs (Intel Xeon).", "r²SCAN+rVV10 single point of a slab in our DFT code, 3 runs (60 to 88 atoms): 47 to 269 s each on 16 vCPUs (Intel Xeon)."]}